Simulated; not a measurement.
{"series": "Thermal ALD from Ni(acac)2 and Al(C2H5)3", "what_changes": "the film or its face", "about": "These values are gathered from the members' own records, and the series may have further members that aren't given here. A pair of members is compared in the methods that have both. The methods disagree on it if two put it in opposite orders, each by more than any stated margin, and it's otherwise too close to tell if one is within that margin. Signs are counted likewise. A percentage is null where the mean size is within the margin. Agreement between methods doesn't show that they're right.", "quantities": [{"quantity": "the lowest temperature at which one dose of the precursor by itself leaves a C atom a nm² in broken ligands, in K", "methods_and_checks": ["Our own mean-field simulations of thermal ALD on one face of the film, every 25 °C from 50 to 650 °C, with rate constants from plane-wave DFT: rev-vdW-DF2's structures and vibrations, and each functional's single points. Doses are 10 Pa of the precursor for 2 s and 100 Pa of each co-reactant for 10 s. optB88-vdW is close kin to rev-vdW-DF2, and RPBE has no dispersion, which can give a molecule a false barrier to landing. The model has only the film's own surface and buries free carbon only where a quantity says so, so it can miss the decomposition that ends a real window. It assumes that by-products never return, so that an uphill cycle can run, that a dose of Si or B limits itself, and that just one layer of a compound film can react in a cycle, and mixes freely. It also assumes that H and a co-reactant's own species don't crowd the precursor's, though in DFT's layers they do. Many windows rest on that, so a note gives rev-vdW-DF2's value with shared crowding where it differs. Each cycle has its own list of steps, whose choice can change a carbon-bearing precursor's growth hundreds of times, and decide whether there is any. A full layer can jam, since a step's products need their whole size in it, which can give a false lack of growth. Growth can be very sensitive to those sizes: making one residue 7% smaller cut one cycle's a hundredfold, and giving fragments that differ only in H their own sizes, in place of one, moved some onsets by over 200 K, in several functionals alike. Growth counts as the film's where it's near its composition, the precursor doesn't go on depositing with its residues, and no one foreign solid stays favoured, with over one atom a nm² of its foreign elements on the face, through all the doses (in unlimited growth, the precursor's) of the last cycle, or of most of the last ones where they swing. One usually is after some dose, so a real film may be impure. Growth doesn't count as self-limited where a longer dose of the precursor, or of a co-reactant with Al or Zn, was found to raise the deposit steeply, to several layers. All four functionals put every checked deposition from a halide, a carbonyl or RuO4 too far uphill, by about half of its enthalpy's mean size, so a lack of growth, or etching, may be false even where they agree. This model missed our pass mark against published processes (70% of each outcome right, and temperatures within 50 K, better than guessing their median and 75% in order). So did an earlier version, whose cases guided its changes. It ran at its own doses, on flat faces, and is fitted to no case, but wasn't built blind to any. Growth counted, self-limited or not, at any temperature that the paper tried, unless one foreign solid stayed favoured. The figures are rev-vdW-DF2's. Its new cases are too few for a pass. Of 6 processes that grew the metal, it grew it in 3, but all of those are just old cases with one more dose. In 6 that grew an oxide or a nitride, it grew no metal, but nothing else either. For 7 precursors, its temperatures of decomposition were a mean 219 K from the published ones (42% of the absolute temperature; +162 K with its sign), or 120 K (23%; +40 K) if their carbon can become graphite, against 85 K for guessing their median. Many of the published ones are only upper bounds, and one is disputed. On the old cases, which are no test of the changes, it grew the metal in 19 of the 24 that did (RPBE in 4, and rev-vdW-DF2 in 2 if every adsorbate crowds every other), and wrongly in 3 of the 11 that didn't. It was off by 78 K (16%; +58 K) in 18 lowest reported temperatures of growth, against 47 K for guessing, and by 267 K (50%; +255 K) in 8 of decomposition, or 126 K (24%; +37 K) with graphite, against 86 K. Temperatures outside 50 to 650 °C count as those ends, and without graphite 9 of the 15 precursors didn't decompose below 650 °C. Most of the processes that grew the metal burn the ligands of Ru, Rh or Ir, and none confirms the model's growth from a chloride, or of a silicide or an aluminide. The model also missed our pass mark on published processes for Co, Cu, Ni, Pt, W and four nitrides, with no silicide or aluminide among them. They were listed beforehand, but the model was then changed after runs on closely related cycles, and a few weren't calculated. In rev-vdW-DF2 it grew the metal in 13 of 15 that did (7 if every adsorbate crowds every other, and 4 in RPBE), though two of those were only a Cu precursor's own decomposition. The count stayed at 13 until more of nitrogen's steps were added, which made it 14, but that came after these results had been seen, so the gain is no test. It grew the metal in just 2 of 12 more that had been set aside as poorer tests. It grew a conducting nitride in 2 of 10 that did, and only from 450 °C. Of 28 that gave an oxide, another nitride or nothing, it wrongly grew the conductor in 11 (4 with that crowding), and nothing in 14. With O₂ or O₃ as the only co-reactant, all 12 processes of Co, Cu, Ni and W really gave oxides, but it gave the metal in 7. It was off by a mean 122 K (23% of the absolute temperature; +89 K with its sign) in 11 lowest reported temperatures of growth, most of all on the nitrides, against 79 K for guessing their median. In 11 temperatures of decomposition, many only bounds and none on Cu or Ni, it was off by 264 K (51%; +264 K), or 135 K (26%; +84 K) with graphite, against 66 K. Those figures count as 650 °C the 2 that didn't grow below that, and the 7 that didn't decompose (1 with graphite)."], "members": [{"member": "NiAl(100)", "note": "Perhaps lower in rev-vdW-DF2, r²SCAN+rVV10, optB88-vdW and RPBE. As the precursor lands, a ligand already lets go of much of its hold on the metal, so its binding includes that, and its first barriers aren't those of the whole molecule. Whether a search finds such a form is partly chance, and can make similar precursors' binding differ by over 2 eV. The precursor's carbon has no sink in the model's main runs, so any that stays shuts the face, and limits the growth by assumption. A lack of deposition by the precursor alone, or a window's upper end, is therefore no sign that it's stable. In the other limit, if its carbon can also become graphite with no barrier, which may be too easy, the precursor alone still stops up to 650 °C in rev-vdW-DF2. Other residues, or fragments that don't reach bare C, can still shut the face, so that is no sign of stability either. Near or below the simulated amounts of O*, DFT's layers rebuild the face or react, so their saturation is unsure, and a real face may go on reacting.", "rev-vdW-DF2": 323.0, "r²SCAN+rVV10": 323.0, "optB88-vdW": 323.0, "RPBE": 323.0}, {"member": "NiAl(110)", "note": "None up to 923 K in RPBE. Perhaps lower in rev-vdW-DF2, r²SCAN+rVV10 and optB88-vdW. The precursor's carbon has no sink in the model's main runs, so any that stays shuts the face, and limits the growth by assumption. A lack of deposition by the precursor alone, or a window's upper end, is therefore no sign that it's stable. In the other limit, if its carbon can also become graphite with no barrier, which may be too easy, the precursor alone still stops up to 650 °C in rev-vdW-DF2. Other residues, or fragments that don't reach bare C, can still shut the face, so that is no sign of stability either.", "rev-vdW-DF2": 323.0, "r²SCAN+rVV10": 323.0, "optB88-vdW": 323.0}, {"member": "Ni₂Al₃(10-11)", "note": "Perhaps lower in rev-vdW-DF2, r²SCAN+rVV10, optB88-vdW and RPBE. As the precursor lands, a ligand already lets go of much of its hold on the metal, so its binding includes that, and its first barriers aren't those of the whole molecule. Whether a search finds such a form is partly chance, and can make similar precursors' binding differ by over 2 eV. The precursor's carbon has no sink in the model's main runs, so any that stays shuts the face, and limits the growth by assumption. A lack of deposition by the precursor alone, or a window's upper end, is therefore no sign that it's stable. In the other limit, if its carbon can also become graphite with no barrier, which may be too easy, the precursor alone still stops up to 650 °C in rev-vdW-DF2. Other residues, or fragments that don't reach bare C, can still shut the face, so that is no sign of stability either. In optB88-vdW the equations couldn't be integrated at some temperatures up to 400 °C, which count as giving no growth.", "rev-vdW-DF2": 323.0, "r²SCAN+rVV10": 323.0, "optB88-vdW": 323.0, "RPBE": 323.0}], "agreement": {"margin": 25.0, "all methods but RPBE": {"on_each_member's_sign": {"agree": 3, "disagree": 0}, "on_each_pair's_order": {"agree": 0, "disagree": 0, "too_close_to_tell": 3}}, "all methods": {"on_each_member's_sign": {"agree": 3, "disagree": 0}, "on_each_pair's_order": {"agree": 0, "disagree": 0, "too_close_to_tell": 3}}, "r²SCAN+rVV10 against rev-vdW-DF2": {"on_each_member's_sign": {"agree": 3, "disagree": 0}, "on_each_pair's_order": {"agree": 0, "disagree": 0, "too_close_to_tell": 3}, "mean_difference": 0.0, "mean_absolute_difference_as_percent_of_the_mean_size": 0.0, "mean_absolute_difference_in_changes_between_members_as_percent_of_their_mean_size": null}, "optB88-vdW against rev-vdW-DF2": {"on_each_member's_sign": {"agree": 3, "disagree": 0}, "on_each_pair's_order": {"agree": 0, "disagree": 0, "too_close_to_tell": 3}, "mean_difference": 0.0, "mean_absolute_difference_as_percent_of_the_mean_size": 0.0, "mean_absolute_difference_in_changes_between_members_as_percent_of_their_mean_size": null}, "RPBE against rev-vdW-DF2": {"on_each_member's_sign": {"agree": 2, "disagree": 0}, "on_each_pair's_order": {"agree": 0, "disagree": 0, "too_close_to_tell": 1}, "mean_difference": 0.0, "mean_absolute_difference_as_percent_of_the_mean_size": 0.0, "mean_absolute_difference_in_changes_between_members_as_percent_of_their_mean_size": null}}}, {"quantity": "the width of the film's window of self-limited growth up to 400 °C, in K (25 for each temperature in it)", "methods_and_checks": ["Our own mean-field simulations of thermal ALD on one face of the film, every 25 °C from 50 to 650 °C, with rate constants from plane-wave DFT: rev-vdW-DF2's structures and vibrations, and each functional's single points. Doses are 10 Pa of the precursor for 2 s and 100 Pa of each co-reactant for 10 s. optB88-vdW is close kin to rev-vdW-DF2, and RPBE has no dispersion, which can give a molecule a false barrier to landing. The model has only the film's own surface and buries free carbon only where a quantity says so, so it can miss the decomposition that ends a real window. It assumes that by-products never return, so that an uphill cycle can run, that a dose of Si or B limits itself, and that just one layer of a compound film can react in a cycle, and mixes freely. It also assumes that H and a co-reactant's own species don't crowd the precursor's, though in DFT's layers they do. Many windows rest on that, so a note gives rev-vdW-DF2's value with shared crowding where it differs. Each cycle has its own list of steps, whose choice can change a carbon-bearing precursor's growth hundreds of times, and decide whether there is any. A full layer can jam, since a step's products need their whole size in it, which can give a false lack of growth. Growth can be very sensitive to those sizes: making one residue 7% smaller cut one cycle's a hundredfold, and giving fragments that differ only in H their own sizes, in place of one, moved some onsets by over 200 K, in several functionals alike. Growth counts as the film's where it's near its composition, the precursor doesn't go on depositing with its residues, and no one foreign solid stays favoured, with over one atom a nm² of its foreign elements on the face, through all the doses (in unlimited growth, the precursor's) of the last cycle, or of most of the last ones where they swing. One usually is after some dose, so a real film may be impure. Growth doesn't count as self-limited where a longer dose of the precursor, or of a co-reactant with Al or Zn, was found to raise the deposit steeply, to several layers. All four functionals put every checked deposition from a halide, a carbonyl or RuO4 too far uphill, by about half of its enthalpy's mean size, so a lack of growth, or etching, may be false even where they agree. This model missed our pass mark against published processes (70% of each outcome right, and temperatures within 50 K, better than guessing their median and 75% in order). So did an earlier version, whose cases guided its changes. It ran at its own doses, on flat faces, and is fitted to no case, but wasn't built blind to any. Growth counted, self-limited or not, at any temperature that the paper tried, unless one foreign solid stayed favoured. The figures are rev-vdW-DF2's. Its new cases are too few for a pass. Of 6 processes that grew the metal, it grew it in 3, but all of those are just old cases with one more dose. In 6 that grew an oxide or a nitride, it grew no metal, but nothing else either. For 7 precursors, its temperatures of decomposition were a mean 219 K from the published ones (42% of the absolute temperature; +162 K with its sign), or 120 K (23%; +40 K) if their carbon can become graphite, against 85 K for guessing their median. Many of the published ones are only upper bounds, and one is disputed. On the old cases, which are no test of the changes, it grew the metal in 19 of the 24 that did (RPBE in 4, and rev-vdW-DF2 in 2 if every adsorbate crowds every other), and wrongly in 3 of the 11 that didn't. It was off by 78 K (16%; +58 K) in 18 lowest reported temperatures of growth, against 47 K for guessing, and by 267 K (50%; +255 K) in 8 of decomposition, or 126 K (24%; +37 K) with graphite, against 86 K. Temperatures outside 50 to 650 °C count as those ends, and without graphite 9 of the 15 precursors didn't decompose below 650 °C. Most of the processes that grew the metal burn the ligands of Ru, Rh or Ir, and none confirms the model's growth from a chloride, or of a silicide or an aluminide. The model also missed our pass mark on published processes for Co, Cu, Ni, Pt, W and four nitrides, with no silicide or aluminide among them. They were listed beforehand, but the model was then changed after runs on closely related cycles, and a few weren't calculated. In rev-vdW-DF2 it grew the metal in 13 of 15 that did (7 if every adsorbate crowds every other, and 4 in RPBE), though two of those were only a Cu precursor's own decomposition. The count stayed at 13 until more of nitrogen's steps were added, which made it 14, but that came after these results had been seen, so the gain is no test. It grew the metal in just 2 of 12 more that had been set aside as poorer tests. It grew a conducting nitride in 2 of 10 that did, and only from 450 °C. Of 28 that gave an oxide, another nitride or nothing, it wrongly grew the conductor in 11 (4 with that crowding), and nothing in 14. With O₂ or O₃ as the only co-reactant, all 12 processes of Co, Cu, Ni and W really gave oxides, but it gave the metal in 7. It was off by a mean 122 K (23% of the absolute temperature; +89 K with its sign) in 11 lowest reported temperatures of growth, most of all on the nitrides, against 79 K for guessing their median. In 11 temperatures of decomposition, many only bounds and none on Cu or Ni, it was off by 264 K (51%; +264 K), or 135 K (26%; +84 K) with graphite, against 66 K. Those figures count as 650 °C the 2 that didn't grow below that, and the 7 that didn't decompose (1 with graphite)."], "members": [{"member": "NiAl(100)", "note": "As the precursor lands, a ligand already lets go of much of its hold on the metal, so its binding includes that, and its first barriers aren't those of the whole molecule. Whether a search finds such a form is partly chance, and can make similar precursors' binding differ by over 2 eV. The precursor's carbon has no sink in the model's main runs, so any that stays shuts the face, and limits the growth by assumption. A lack of deposition by the precursor alone, or a window's upper end, is therefore no sign that it's stable. In the other limit, if its carbon can also become graphite with no barrier, which may be too easy, the precursor alone still stops up to 650 °C in rev-vdW-DF2. Other residues, or fragments that don't reach bare C, can still shut the face, so that is no sign of stability either. Near or below the simulated amounts of O*, DFT's layers rebuild the face or react, so their saturation is unsure, and a real face may go on reacting.", "rev-vdW-DF2": 0.0, "r²SCAN+rVV10": 0.0, "optB88-vdW": 0.0, "RPBE": 0.0}, {"member": "NiAl(110)", "note": "The precursor's carbon has no sink in the model's main runs, so any that stays shuts the face, and limits the growth by assumption. A lack of deposition by the precursor alone, or a window's upper end, is therefore no sign that it's stable. In the other limit, if its carbon can also become graphite with no barrier, which may be too easy, the precursor alone still stops up to 650 °C in rev-vdW-DF2. Other residues, or fragments that don't reach bare C, can still shut the face, so that is no sign of stability either.", "rev-vdW-DF2": 0.0, "r²SCAN+rVV10": 0.0, "optB88-vdW": 0.0, "RPBE": 0.0}, {"member": "Ni₂Al₃(10-11)", "note": "As the precursor lands, a ligand already lets go of much of its hold on the metal, so its binding includes that, and its first barriers aren't those of the whole molecule. Whether a search finds such a form is partly chance, and can make similar precursors' binding differ by over 2 eV. The precursor's carbon has no sink in the model's main runs, so any that stays shuts the face, and limits the growth by assumption. A lack of deposition by the precursor alone, or a window's upper end, is therefore no sign that it's stable. In the other limit, if its carbon can also become graphite with no barrier, which may be too easy, the precursor alone still stops up to 650 °C in rev-vdW-DF2. Other residues, or fragments that don't reach bare C, can still shut the face, so that is no sign of stability either. In optB88-vdW the equations couldn't be integrated at some temperatures up to 400 °C, which count as giving no growth.", "rev-vdW-DF2": 0.0, "r²SCAN+rVV10": 0.0, "optB88-vdW": 0.0, "RPBE": 0.0}], "agreement": {"margin": 25.0, "all methods but RPBE": {"on_each_member's_sign": {"agree": 0, "disagree": 0, "too_close_to_tell": 3}, "on_each_pair's_order": {"agree": 0, "disagree": 0, "too_close_to_tell": 3}}, "all methods": {"on_each_member's_sign": {"agree": 0, "disagree": 0, "too_close_to_tell": 3}, "on_each_pair's_order": {"agree": 0, "disagree": 0, "too_close_to_tell": 3}}, "r²SCAN+rVV10 against rev-vdW-DF2": {"on_each_member's_sign": {"agree": 0, "disagree": 0, "too_close_to_tell": 3}, "on_each_pair's_order": {"agree": 0, "disagree": 0, "too_close_to_tell": 3}, "mean_difference": 0.0, "mean_absolute_difference_as_percent_of_the_mean_size": null, "mean_absolute_difference_in_changes_between_members_as_percent_of_their_mean_size": null}, "optB88-vdW against rev-vdW-DF2": {"on_each_member's_sign": {"agree": 0, "disagree": 0, "too_close_to_tell": 3}, "on_each_pair's_order": {"agree": 0, "disagree": 0, "too_close_to_tell": 3}, "mean_difference": 0.0, "mean_absolute_difference_as_percent_of_the_mean_size": null, "mean_absolute_difference_in_changes_between_members_as_percent_of_their_mean_size": null}, "RPBE against rev-vdW-DF2": {"on_each_member's_sign": {"agree": 0, "disagree": 0, "too_close_to_tell": 3}, "on_each_pair's_order": {"agree": 0, "disagree": 0, "too_close_to_tell": 3}, "mean_difference": 0.0, "mean_absolute_difference_as_percent_of_the_mean_size": null, "mean_absolute_difference_in_changes_between_members_as_percent_of_their_mean_size": null}}}]}